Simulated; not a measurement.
{"formula": "Cu2MoTe4", "space_group": "I-42m", "property": "Pockels effect", "method": {"name": "r²SCAN perturbation theory for χ⁽²⁾, the Raman tensors and the Born charges, and r²SCAN+rVV10 finite displacements for the vibrations at Γ, in a clamped cell at 0 K and at low optical frequency", "program": "The DFT code, with our own scripts for combining those by Veithen, Gonze and Ghosez's formula", "known_error": "The error of these figures isn't known, since our tests against measurement counted no such run."}, "notes": ["Copper's filled 3d levels lie too high in r²SCAN, which often makes the gap far too narrow, so the electrons' response may be several times too large.", "The values leave out spin–orbit coupling.", "The remaining notes are on the crystal's structure and ground state.", "r²SCAN+rVV10 puts Cu's and Ag's filled d levels too high, so such a compound's gap is typically 0.6 to 1.1 eV too narrow, and can close."], "caution": "Some of these results are doubtful; see the notes after them.", "structure": {"cell": {"a": 5.726, "c": 11.769}, "sites": [["Cu", "4c", 0, 0.5, 0], ["Mo", "2a", 0, 0, 0], ["Te", "8i", 0.2514, 0.2514, 0.1331]], "relaxed_in": "r²SCAN+rVV10", "starting_structure": "a guess, made by putting other elements into a structure that a learned potential had relaxed, and scaling its cell"}, "values": {"largest_r_pm_per_V": null, "largest_n3r_pm_per_V": null, "largest_n3r_over_the_permittivity_along_the_field_pm_per_V": null}, "ground_state": {"method": "r²SCAN+rVV10", "program": "dft", "energy_above_hull_meV_per_atom": 53, "magnetic_order": "none"}, "notes_on_the_results": {"notes": ["This run failed a check, so its figures are only in these notes, as calculated, and aren't given as values. In r²SCAN+rVV10 the least direct gap is only 0.66 eV, under our limit of 0.7 eV, below which a response of third order depends strongly on the gap, and may not be converged.", "The electrons' response keeps r²SCAN's own gap, which is about 0.5 eV on its k-mesh, though a mesh can miss the band edges. The cell is clamped, as above its acoustic resonances, so the part that a piezoelectric strain adds is left out.", "r in pm/V, with its electrons' and its ions' parts in brackets, and x, y and z along a, b and c: r₄₁ = −5.29 (−6.23, +0.94), r₆₃ = −4.16 (−5.37, +1.21), and symmetry gives the rest.", "The largest coefficient for any polarisation of the light and direction of the field is 5.75 pm/V, for light polarised at θ = 50° from z and φ = 45° from x, and a field at θ = 65° from z and φ = 45° from x. The clamped permittivity along that field is 13.2.", "Of that coefficient, taken as positive, the electrons give +6.89 pm/V and the ions −1.14. The ions' largest parts come from the vibrations at 110 cm⁻¹ (−0.90 pm/V, with its kinetic energy 79% on Te, 11% on Mo and 10% on Cu) and 73 cm⁻¹ (−0.30 pm/V, with 83% on Te and 16% on Mo).", "The electrons' refractive index n at low frequency is 3.585 for light polarised across c and 3.329 along it. A field E changes the refractive index n by −n³rE/2.", "The product n³r reaches 243 pm/V, for about the same light and field as r.", "The ratio of n³r to the clamped permittivity along the field reaches 19.0 pm/V, for light polarised at θ = 59° from z and φ = 45° from x, and a field at θ = 47° from z and φ = 45° from x. There n is 3.510, the clamped permittivity is 12.6, and r is 5.51 pm/V, of which the electrons give +6.73 pm/V and the ions −1.21. The ions' largest parts come from the vibrations at 110 cm⁻¹ (−0.66 pm/V, with its kinetic energy 79% on Te, 11% on Mo and 10% on Cu) and 73 cm⁻¹ (−0.59 pm/V, with 83% on Te and 16% on Mo)."]}, "run_times": {"this_property": ["r²SCAN DFPT Raman tensors and χ⁽²⁾ with their ground state (7 atoms, 4×4×4 k-mesh, 8×8×8 k-mesh for the density and further k-points of its own for the field's response): 3.3 min on 16 vCPUs (AMD EPYC).", "r²SCAN+rVV10 finite-difference Γ-point phonons with their ground state (7 atoms, 200 k-points): 50 s on 16 vCPUs (AMD EPYC).", "r²SCAN DFPT permittivity and Born charges with their ground state (7 atoms, 200 k-points, further k-points of its own for the field's response): 16 s on 16 vCPUs (AMD EPYC).", "Together these used 70 vCPU-minutes."]}}